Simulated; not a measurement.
{"formula": "Sr4SiAt4", "space_group": "C2/m", "property": "Bader charges", "method": {"name": "r²SCAN+rVV10, with Bader's analysis of the density", "program": "our DFT code", "known_error": "In our tests on over 100 crystals, our DFT code's and VASP's mean charges of an element differed by 0.01 e in the median, and by about 0.3 e at most, in perchlorates, where our DFT code's match a calculation with all the electrons."}, "notes": ["A Bader charge is not an oxidation state: in a salt it's usually smaller, and in an alloy it also counts how the atoms share the space.", "Our own script averages the atoms' charges, and gives any maximum of the density on a bond between two like atoms of a non-metal or metalloid to those atoms.", "The values leave out spin–orbit coupling.", "The remaining notes are on the crystal's structure and ground state.", "Nearly all the compounds of At from which the hull is built are copies of like elements' compounds, so a missing competing phase is likelier than usual.", "Spin–orbit coupling, left out unless a result names it, is strong in At. In our r²SCAN tests it raised four astatides' formation energies by 0.2 eV per At atom, lowered KAtF₄'s by as much, and narrowed the astatides' gaps by up to 0.9 eV."], "caution": "The crystal's structure or ground state is in some doubt; see the notes after the results.", "values": {"mean_charges_e": {"Sr": 1.42, "Si": -2.42, "At": -0.81}, "mean_basin_volumes_Å3": {"Sr": 21.9, "Si": 52.6, "At": 59.0}}, "structure": {"cell": {"a": 15.892, "b": 4.733, "c": 11.608, "beta": 120.01}, "sites": [["Sr", "4i", 0.1781, 0, 0.275], ["Sr", "4i", 0.4165, 0, 0.0846], ["Si", "2a", 0, 0, 0], ["At", "4i", 0.1884, 0, 0.789], ["At", "4i", 0.396, 0, 0.5805]], "relaxed_in": "r²SCAN+rVV10", "starting_structure": "a guess, made by putting other elements into another crystal's structure, with its cell estimated from like compounds, by learned potentials and a fit to DFT's volumes"}, "ground_state": {"method": "r²SCAN+rVV10", "program": "our DFT code", "energy_above_hull_meV_per_atom": 0, "magnetic_order": "none"}, "notes_on_the_results": {"notes": ["The remaining notes are on the crystal's structure and ground state.", "At its size, the gap in r²SCAN+rVV10 is typically 20 to 40% too narrow, by our tests, and can be under half the real one."]}, "run_times": {"this_property": ["Our DFT code, r²SCAN+rVV10 single point with Bader charges (9 atoms, 108 k-points): 62 s on 4 vCPUs (Intel Xeon)."]}}